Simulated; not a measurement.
{"material": "Ia-3 La₂O₃(110) on R3m BaTiO₃(11-20)", "family": "junctions of semiconductors and insulators", "design": {"substrate": "BaTiO3 R3m", "film": "La2O3 Ia-3", "fit": 1}, "method": "One abrupt interface between two stoichiometric slabs in vacuum, at 0 K, with the film strained to the substrate. Indices are on the axes of each space group's standard setting. Each crystal was relaxed beforehand in r²SCAN+rVV10 in VASP. The learned potential PET-MAD ranked its faces and endings, and with D3 chose the arrangement, and but for magnetic metals and some other magnets set the film's thinning and inner displacements and each slab's far face, which DFT holds as they are. r²SCAN+rVV10 in our DFT code (PAW, 480 eV, dipole correction) relaxed up to 6 Å on each side of the interface, and the same atoms of each slab alone, for up to three pairs of endings. The values are those of the pair with the highest work of separation less the cost of its two cuts, which is the potential's less what the bare slabs gain in DFT. Band edges are those of the unstrained bulk crystals in HSE06, plus any spin–orbit shift from r²SCAN in VASP, lined up by the atoms' potentials in each slab's middle, and followed to the interface along any field there.", "check_against_measurements": {"summary": "The valence offsets were compared with published measurements on 103 pairs, whatever face was measured, and the conduction offsets on 40, many of them derived from measured gaps. They were 0.91 and 0.93 eV off (root mean square). Half of the valence offsets were within 0.38 eV, but 19 missed by over 1 eV, and the worst by 3.9 eV. Sorted afterwards, those with a face that is said to be made neutral by a partly filled plane, or with a warning of a field, did no better than predicting no change, and those with a gap of over 6 eV were about 1.2 eV off. The work and the dipole are unchecked. About a fifth of the library was added after this comparison: most of its magnets, ordered alloys and semimetals, every crystal of over 24 atoms, and those with Pr, Nd or a noble gas.", "properties": {"valence offset": {"bar": "missed, with a mean error in a change of 0.92 eV, against a bar of 0.35 and 1.76 for predicting no change", "least_change_taken_as_resolved": "0.95 eV"}, "conduction offset": {"bar": "missed, with a mean error in a change of 0.70 eV, against a bar of 0.35 and 1.42 for predicting no change", "least_change_taken_as_resolved": "0.95 eV"}}}, "warnings": ["Only those faces of La₂O₃ that have small cells were tried, so it may have one of lower energy.", "Nothing tests how far the two crystals would react in time, or whether this interface could be grown. Other faces, endings or oxygen contents can give very different values."], "caution": "Some of these results are doubtful; see the notes after them.", "substrate": {"formula": "BaTiO3", "space_group": "R3m", "lattice_lengths_A": [5.654, 5.654, 6.944], "face": "(11-20)", "cells_in_the_ending": 1, "outer_planes_before_relaxing": "O, BaTiO at 1.4 Å, O₂ at 2.8 Å (the cut goes through a plane of O₂, and leaves it partly filled, with O)", "on_the_relaxed_bare_face": "each element's outermost atom lies at a depth of 0.0 Å for O, 1.0 Å for Ba and 1.2 Å for Ti", "hse06_gap_eV": 3.67, "r2scan_rvv10_gap_without_spin_orbit_coupling_eV": 2.6, "spin_orbit_coupling_included": true, "bare_ionisation_energy_eV": 7.01, "bare_electron_affinity_eV": 3.34}, "film": {"formula": "La2O3", "space_group": "Ia-3", "lattice_lengths_A": [11.335, 11.335, 11.335], "face": "(110)", "cells_in_the_ending": 1, "outer_planes_before_relaxing": "La₃O₄, LaO₂ at 0.4 Å, LaO₃ at 2.0 Å, La₃O₃ at 2.4 Å", "on_the_relaxed_bare_face": "each element's outermost atom lies at a depth of 0.0 Å for La and 0.0 Å for O", "note": "The lattice lengths are the unstrained crystal's, and the bare levels the strained film's.", "hse06_gap_eV": 4.91, "r2scan_rvv10_gap_without_spin_orbit_coupling_eV": 3.78, "spin_orbit_coupling_included": true, "bare_ionisation_energy_eV": 5.04, "bare_electron_affinity_eV": 0.13}, "fit": "1 cell of La₂O₃(110) on 4 of BaTiO₃(11-20), with [1-11] along [1-100], in 90.7 Å² and 240 atoms; the film is strained by +0.0% and −0.2% in the plane and +0.2% along its normal", "values": {"valence_offset_eV": 0.34, "conduction_offset_eV": 1.58, "work_of_separation_J_per_m2": 1.07, "shortest_distance_across_A": 2.34, "interface_dipole_eV": -1.63, "alignment": "staggered (type II), with the lower conduction edge in BaTiO₃ and the higher valence edge in La₂O₃"}, "standard_errors": {}, "definitions": {"valence_offset_eV": "The film's valence edge less the substrate's.", "conduction_offset_eV": "The film's conduction edge less the substrate's.", "work_of_separation_J_per_m2": "The energy to part the interface into two relaxed slabs, with the film still strained.", "shortest_distance_across_A": "The shortest distance between an atom of the substrate and one of the film.", "interface_dipole_eV": "How far joining raises the film's levels against the substrate's, from where a common vacuum level puts them."}, "search": ["the learned potential PET-MAD, with D3's dispersion, relaxed 32 placings of 2 pairs of endings, and has a work of separation of 1.21 J/m² for this one", "BaTiO₃ ends, before relaxing and in one cell of its face, in O, BaTiO at 1.4 Å, O₂ at 2.8 Å (the cut goes through a plane of O₂, and leaves it partly filled, with O)", "La₂O₃ ends, before relaxing and in one cell of its face, in La₃O₄, LaO₂ at 0.4 Å, LaO₃ at 2.0 Å, La₃O₃ at 2.4 Å"], "other_endings": ["in the same DFT with La₂O₃ ending in LaO₃, La₃O₃ at 0.4 Å, La₃O₄ at 2.2 Å, LaO₂ at 2.5 Å, which ranks 0.05 J/m² behind: valence offset +0.53 eV, conduction offset +1.77 eV, dipole −1.31 eV and work of separation 1.02 J/m², with a bare ionisation energy of 5.17 eV for La₂O₃ and La–O nearest across (its joined cell's furthest atom, of Ba, moved 1.11 Å)"], "bonding": "shortest distance across 2.34 Å (La–O, the film's atom first); contacts within 1.17 times their covalent radii and 0.7 Å of both atoms' shortest: La–O 4.4 per nm² at 2.34–2.50 Å, O–Ba 6.6 per nm² at 2.71–2.98 Å", "structure": {"cell_A": [[-7.988, 5.664, 0.0], [-8.018, -5.664, 0.0], [0.0, 0.0, 53.76]], "symbols": "O Ba Ti O O O Ba Ti O O O Ba Ti O O O Ba Ti O O O Ba Ti O O O Ba Ti O O O Ba Ti O O O Ba Ti O O O Ba Ti O O O Ba Ti O O O Ba Ti O O O Ba Ti O O O Ba Ti O O O Ba Ti O O O Ba Ti O O O Ba Ti O O O Ba Ti O O O Ba Ti O O O Ba Ti O O O Ba Ti O O O Ba Ti O O O Ba Ti O O O Ba Ti O O O Ba Ti O O O Ba Ti O O O Ba Ti O O O Ba Ti O O O Ba Ti O O O La O O La La O O La O La O O O La La O O O La O La O O La La O O La O La O O O La La O O O La O La O O La La O O La O La O O O La La O O O La O La O O La La O O La O La O O O La La O O O La O La O O La La O O La O La O O O La La O O O La", "substrate_atoms": 140, "positions_from_the_learned_potential_A": [[-2.04, -1.43, 7.15], [-8.01, 5.64, 8.18], [-10.0, 3.03, 8.41], [-8.04, 2.67, 8.33], [-10.03, 4.16, 9.82], [-10.05, 1.24, 9.67], [-8.0, 2.82, 11.18], [-9.95, 0.08, 11.12], [-0.08, -0.05, 11.13], [-10.04, 1.34, 12.55], [-10.04, 4.17, 12.58], [-7.99, 5.66, 13.98], [-9.96, 2.89, 13.98], [-8.06, 2.77, 13.98], [-10.04, 4.17, 15.37], [-10.04, 1.34, 15.41], [-8.0, 2.83, 16.8], [-9.97, 0.05, 16.8], [-8.06, 5.6, 16.8], [-10.04, 1.34, 18.2], [-10.04, 4.17, 18.23], [-7.99, 5.66, 19.63], [-9.96, 2.89, 19.63], [-8.06, 2.77, 19.63], [-10.03, 4.15, 21.02], [-10.05, 1.33, 21.14], [-7.98, 2.79, 22.38], [-9.91, 0.03, 22.51], [-8.09, 5.59, 22.5], [-10.1, 1.18, 24.03], [-10.01, 4.1, 23.8], [-8.03, 5.57, 25.69], [-9.9, 2.85, 25.05], [-8.07, 2.57, 25.2], [-10.0, 3.89, 26.59], [-6.03, 4.23, 7.15], [-12.02, -0.02, 8.18], [-6.0, 3.03, 8.41], [-4.04, 2.67, 8.33], [-6.03, 4.16, 9.82], [-6.05, 1.24, 9.67], [-4.0, 2.82, 11.18], [-5.95, 0.08, 11.12], [-12.08, -0.05, 11.13], [-6.04, 1.34, 12.55], [-6.03, 4.17, 12.58], [-12.01, -0.0, 13.98], [-5.96, 2.89, 13.98], [-4.06, 2.77, 13.98], [-6.03, 4.17, 15.37], [-6.04, 1.34, 15.41], [-4.0, 2.83, 16.8], [-5.96, 0.05, 16.8], [-12.07, -0.06, 16.8], [-6.04, 1.34, 18.2], [-6.03, 4.17, 18.23], [-12.01, -0.0, 19.63], [-5.96, 2.89, 19.63], [-4.06, 2.77, 19.63], [-6.04, 4.17, 21.03], [-6.04, 1.34, 21.13], [-3.99, 2.79, 22.39], [-5.91, 0.05, 22.53], [-12.12, -0.07, 22.51], [-6.07, 1.16, 24.02], [-6.05, 4.11, 23.8], [-12.07, -0.13, 25.64], [-5.94, 2.85, 25.05], [-4.1, 2.61, 25.18], [-6.09, 3.88, 26.58], [-10.04, -1.43, 7.15], [-8.02, -0.02, 8.18], [-10.02, -2.63, 8.41], [-8.06, -3.0, 8.33], [-10.05, -1.51, 9.82], [-2.04, 1.24, 9.67], [-8.01, -2.84, 11.18], [-1.94, 0.08, 11.12], [-8.08, -0.05, 11.13], [-2.04, 1.34, 12.55], [-10.05, -1.49, 12.58], [-8.01, -0.0, 13.98], [-9.97, -2.78, 13.98], [-8.08, -2.89, 13.98], [-10.05, -1.49, 15.37], [-2.04, 1.34, 15.41], [-8.01, -2.84, 16.8], [-1.96, 0.05, 16.8], [-8.07, -0.06, 16.8], [-2.04, 1.34, 18.2], [-10.05, -1.49, 18.23], [-8.01, -0.0, 19.63], [-9.97, -2.78, 19.63], [-8.08, -2.89, 19.63], [-10.06, -1.51, 21.02], [-2.04, 1.34, 21.14], [-8.01, -2.86, 22.39], [-1.94, 0.05, 22.51], [-8.1, -0.08, 22.46], [-2.08, 1.18, 24.03], [-10.09, -1.55, 23.79], [-8.1, -0.18, 26.2], [-9.99, -2.79, 25.06], [-8.14, -3.01, 25.23], [-10.18, -1.74, 26.57], [-6.04, -1.43, 7.15], [-4.02, -0.02, 8.18], [-6.01, -2.63, 8.41], [-12.05, 2.67, 8.33], [-6.05, -1.51, 9.82], [-14.05, 1.24, 9.67], [-12.0, 2.82, 11.18], [-13.95, 0.08, 11.12], [-4.08, -0.05, 11.13], [-14.04, 1.34, 12.55], [-6.05, -1.49, 12.58], [-4.0, -0.0, 13.98], [-5.97, -2.78, 13.98], [-12.07, 2.77, 13.98], [-6.05, -1.49, 15.37], [-14.04, 1.34, 15.41], [-12.0, 2.83, 16.8], [-13.97, 0.05, 16.8], [-4.07, -0.06, 16.8], [-14.04, 1.34, 18.2], [-6.05, -1.49, 18.23], [-4.0, -0.0, 19.63], [-5.97, -2.78, 19.63], [-12.07, 2.77, 19.63], [-6.05, -1.51, 21.0], [-14.05, 1.34, 21.14], [-11.97, 2.8, 22.38], [-13.94, 0.04, 22.49], [-4.08, -0.08, 22.45], [-14.1, 1.18, 24.05], [-6.02, -1.59, 23.7], [-4.02, -0.15, 26.15], [-5.94, -2.76, 25.02], [-12.09, 2.6, 25.27], [-6.11, -1.68, 26.46], [-2.02, 1.41, 46.61], [-12.43, 0.12, 46.56], [-6.23, -4.07, 46.54], [-6.01, 0.85, 46.41], [-8.15, -5.57, 46.33], [-8.11, 0.07, 46.35], [-10.28, -0.84, 46.33], [-9.86, 4.19, 46.07], [-3.81, 0.05, 46.16], [-14.05, -1.3, 45.99], [-9.97, -2.73, 44.83], [-8.33, 1.56, 44.66], [-12.06, 1.19, 44.58], [-7.86, -1.37, 44.63], [-6.13, -3.08, 44.45], [-6.09, 2.53, 44.54], [-4.39, -1.43, 44.35], [-8.22, -4.44, 44.31], [-3.89, 1.58, 44.35], [-10.32, 2.89, 44.23], [-6.03, 4.21, 42.75], [-8.35, 0.02, 42.65], [-10.27, -1.57, 42.68], [-1.97, -1.12, 42.52], [-4.11, 0.03, 42.44], [-12.13, 0.01, 42.45], [-6.26, 1.17, 42.39], [-5.97, -4.07, 42.24], [-15.89, 0.02, 42.23], [-10.16, 1.46, 42.15], [-5.88, 2.84, 40.69], [-4.33, -1.57, 40.62], [-8.03, -1.14, 40.61], [-3.81, 1.47, 40.53], [-10.12, -2.5, 40.47], [-10.11, 3.16, 40.46], [-8.43, -4.2, 40.39], [-12.22, -1.14, 40.32], [-7.9, 4.1, 40.31], [-6.35, -2.82, 40.24], [-10.05, 1.47, 38.76], [-4.34, 0.02, 38.69], [-6.27, 1.59, 38.67], [-13.98, 1.17, 38.54], [-8.12, 0.01, 38.46], [-0.11, 0.01, 38.46], [-2.26, -1.14, 38.37], [-9.96, -1.57, 38.25], [-11.89, 0.01, 38.22], [-6.19, -1.44, 38.16], [-9.89, 2.84, 36.68], [-8.34, -4.07, 36.6], [-4.02, 1.16, 36.59], [-7.81, 4.22, 36.52], [-6.12, 2.52, 36.45], [-6.13, -3.14, 36.45], [-12.43, -1.45, 36.38], [-8.2, 1.17, 36.31], [-11.91, 1.59, 36.29], [-10.35, -2.82, 36.22], [-6.06, -1.44, 34.74], [-0.34, 0.01, 34.67], [-2.27, -1.57, 34.65], [-9.98, -1.14, 34.53], [-12.12, 0.01, 34.44], [-4.12, 0.01, 34.44], [-14.26, 1.17, 34.35], [-5.96, 1.59, 34.23], [-7.89, 0.01, 34.21], [-2.18, 1.47, 34.14], [-5.9, -2.82, 32.65], [-12.35, -1.57, 32.62], [-8.01, 4.54, 32.61], [-11.81, 1.45, 32.49], [-10.11, 3.15, 32.48], [-10.13, -2.5, 32.43], [-8.42, 1.47, 32.42], [-4.21, -1.14, 32.34], [-7.92, -1.57, 32.3], [-6.36, 2.85, 32.26], [-10.03, -4.2, 30.74], [-12.36, -0.01, 30.61], [-6.29, -4.1, 30.68], [-6.0, 1.18, 30.58], [-0.12, 0.0, 30.37], [-8.14, -0.02, 30.4], [-10.3, -1.15, 30.38], [-9.89, 4.04, 30.3], [-3.91, 0.02, 30.23], [-6.18, 4.19, 30.15], [-9.9, -2.87, 28.68], [-8.26, 1.5, 28.46], [-12.11, 1.05, 28.44], [-7.89, -1.59, 28.77], [-6.16, -3.09, 28.49], [-6.12, 2.55, 28.57], [-4.34, -1.61, 28.71], [-8.2, -4.58, 28.23], [-4.01, 1.54, 28.3], [-10.42, 2.67, 28.51]], "relaxed_positions_A": [[-2.04, -1.43, 7.15], [-8.01, 5.64, 8.18], [-10.0, 3.03, 8.41], [-8.04, 2.67, 8.33], [-10.03, 4.16, 9.82], [-10.05, 1.24, 9.67], [-8.0, 2.82, 11.18], [-9.95, 0.08, 11.12], [-0.08, -0.05, 11.13], [-10.04, 1.34, 12.55], [-10.04, 4.17, 12.58], [-7.99, 5.66, 13.98], [-9.96, 2.89, 13.98], [-8.06, 2.77, 13.98], [-10.04, 4.17, 15.37], [-10.04, 1.34, 15.41], [-8.0, 2.83, 16.8], [-9.97, 0.05, 16.8], [-8.06, 5.6, 16.8], [-10.04, 1.34, 18.2], [-10.04, 4.17, 18.23], [-7.99, 5.66, 19.63], [-9.96, 2.89, 19.63], [-8.06, 2.77, 19.63], [-10.03, 4.15, 21.01], [-10.05, 1.34, 21.12], [-7.98, 2.79, 22.38], [-9.91, 0.04, 22.51], [-8.09, 5.6, 22.47], [-10.1, 1.19, 24.01], [-10.0, 4.11, 23.78], [-8.02, 5.59, 25.71], [-9.9, 2.87, 25.04], [-8.07, 2.59, 25.17], [-10.0, 3.91, 26.56], [-6.03, 4.23, 7.15], [-12.02, -0.02, 8.18], [-6.0, 3.03, 8.41], [-4.04, 2.67, 8.33], [-6.03, 4.16, 9.82], [-6.05, 1.24, 9.67], [-4.0, 2.82, 11.18], [-5.95, 0.08, 11.12], [-12.08, -0.05, 11.13], [-6.04, 1.34, 12.55], [-6.03, 4.17, 12.58], [-12.01, -0.0, 13.98], [-5.96, 2.89, 13.98], [-4.06, 2.77, 13.98], [-6.03, 4.17, 15.37], [-6.04, 1.34, 15.41], [-4.0, 2.83, 16.8], [-5.96, 0.05, 16.8], [-12.07, -0.06, 16.8], [-6.04, 1.34, 18.2], [-6.03, 4.17, 18.23], [-12.01, -0.0, 19.63], [-5.96, 2.89, 19.63], [-4.06, 2.77, 19.63], [-6.04, 4.17, 21.01], [-6.04, 1.35, 21.11], [-4.0, 2.79, 22.39], [-5.91, 0.05, 22.53], [-12.12, -0.07, 22.48], [-6.07, 1.18, 23.99], [-6.05, 4.12, 23.79], [-12.07, -0.11, 25.68], [-5.95, 2.87, 25.05], [-4.1, 2.63, 25.15], [-6.09, 3.9, 26.57], [-10.04, -1.43, 7.15], [-8.02, -0.02, 8.18], [-10.02, -2.63, 8.41], [-8.06, -3.0, 8.33], [-10.05, -1.51, 9.82], [-2.04, 1.24, 9.67], [-8.01, -2.84, 11.18], [-1.94, 0.08, 11.12], [-8.08, -0.05, 11.13], [-2.04, 1.34, 12.55], [-10.05, -1.49, 12.58], [-8.01, -0.0, 13.98], [-9.97, -2.78, 13.98], [-8.08, -2.89, 13.98], [-10.05, -1.49, 15.37], [-2.04, 1.34, 15.41], [-8.01, -2.84, 16.8], [-1.96, 0.05, 16.8], [-8.07, -0.06, 16.8], [-2.04, 1.34, 18.2], [-10.05, -1.49, 18.23], [-8.01, -0.0, 19.63], [-9.97, -2.78, 19.63], [-8.08, -2.89, 19.63], [-10.06, -1.51, 21.01], [-2.04, 1.35, 21.12], [-8.02, -2.86, 22.4], [-1.94, 0.06, 22.52], [-8.1, -0.07, 22.44], [-2.07, 1.19, 24.02], [-10.09, -1.54, 23.78], [-8.11, -0.18, 26.29], [-9.99, -2.77, 25.06], [-8.13, -2.99, 25.21], [-10.19, -1.73, 26.57], [-6.04, -1.43, 7.15], [-4.02, -0.02, 8.18], [-6.01, -2.63, 8.41], [-12.05, 2.67, 8.33], [-6.05, -1.51, 9.82], [-14.05, 1.24, 9.67], [-12.0, 2.82, 11.18], [-13.95, 0.08, 11.12], [-4.08, -0.05, 11.13], [-14.04, 1.34, 12.55], [-6.05, -1.49, 12.58], [-4.0, -0.0, 13.98], [-5.97, -2.78, 13.98], [-12.07, 2.77, 13.98], [-6.05, -1.49, 15.37], [-14.04, 1.34, 15.41], [-12.0, 2.83, 16.8], [-13.97, 0.05, 16.8], [-4.07, -0.06, 16.8], [-14.04, 1.34, 18.2], [-6.05, -1.49, 18.23], [-4.0, -0.0, 19.63], [-5.97, -2.78, 19.63], [-12.07, 2.77, 19.63], [-6.05, -1.51, 20.98], [-14.05, 1.34, 21.12], [-11.97, 2.8, 22.38], [-13.94, 0.05, 22.5], [-4.07, -0.07, 22.43], [-14.1, 1.18, 24.03], [-6.01, -1.58, 23.68], [-4.02, -0.14, 26.19], [-5.94, -2.74, 25.0], [-12.08, 2.63, 25.24], [-6.1, -1.67, 26.44], [-2.02, 1.43, 46.66], [-12.43, 0.13, 46.6], [-6.23, -4.06, 46.59], [-6.01, 0.86, 46.46], [-8.15, -5.55, 46.38], [-8.11, 0.08, 46.4], [-10.28, -0.83, 46.38], [-9.86, 4.21, 46.11], [-3.81, 0.06, 46.21], [-14.05, -1.29, 46.04], [-9.97, -2.71, 44.88], [-8.33, 1.57, 44.71], [-12.06, 1.2, 44.63], [-7.86, -1.36, 44.67], [-6.13, -3.06, 44.49], [-6.09, 2.55, 44.59], [-4.39, -1.41, 44.39], [-8.22, -4.42, 44.35], [-3.89, 1.59, 44.39], [-10.32, 2.9, 44.28], [-6.03, 4.22, 42.79], [-8.35, 0.03, 42.7], [-10.27, -1.55, 42.73], [-1.97, -1.11, 42.57], [-4.11, 0.05, 42.49], [-12.13, 0.02, 42.49], [-6.26, 1.18, 42.44], [-5.97, -4.06, 42.28], [-15.89, 0.03, 42.28], [-10.16, 1.47, 42.2], [-5.88, 2.86, 40.74], [-4.33, -1.55, 40.66], [-8.03, -1.13, 40.65], [-3.81, 1.48, 40.58], [-10.12, -2.48, 40.51], [-10.11, 3.18, 40.51], [-8.43, -4.18, 40.44], [-12.22, -1.13, 40.37], [-7.9, 4.11, 40.35], [-6.35, -2.8, 40.28], [-10.05, 1.48, 38.8], [-4.34, 0.03, 38.73], [-6.27, 1.61, 38.71], [-13.98, 1.18, 38.59], [-8.12, 0.03, 38.5], [-0.11, 0.03, 38.5], [-2.26, -1.13, 38.42], [-9.96, -1.56, 38.29], [-11.89, 0.02, 38.27], [-6.19, -1.43, 38.2], [-9.89, 2.86, 36.73], [-8.34, -4.06, 36.65], [-4.02, 1.18, 36.64], [-7.81, 4.24, 36.56], [-6.12, 2.53, 36.49], [-6.13, -3.12, 36.49], [-12.43, -1.43, 36.42], [-8.2, 1.18, 36.35], [-11.91, 1.61, 36.34], [-10.36, -2.8, 36.26], [-6.06, -1.43, 34.79], [-0.34, 0.03, 34.72], [-2.27, -1.56, 34.7], [-9.98, -1.13, 34.58], [-12.12, 0.03, 34.49], [-4.12, 0.02, 34.49], [-14.26, 1.18, 34.4], [-5.96, 1.61, 34.28], [-7.89, 0.03, 34.26], [-2.18, 1.48, 34.19], [-5.9, -2.81, 32.7], [-12.35, -1.55, 32.63], [-8.01, 4.55, 32.62], [-11.81, 1.46, 32.5], [-10.11, 3.17, 32.52], [-10.13, -2.48, 32.48], [-8.42, 1.48, 32.43], [-4.21, -1.13, 32.36], [-7.92, -1.56, 32.33], [-6.36, 2.86, 32.3], [-10.03, -4.19, 30.75], [-12.36, 0.01, 30.65], [-6.29, -4.09, 30.69], [-6.0, 1.2, 30.58], [-0.12, 0.02, 30.41], [-8.14, -0.01, 30.44], [-10.3, -1.14, 30.39], [-9.9, 4.05, 30.31], [-3.91, 0.02, 30.26], [-6.18, 4.2, 30.16], [-9.89, -2.86, 28.71], [-8.26, 1.51, 28.47], [-12.11, 1.07, 28.42], [-7.88, -1.58, 28.76], [-6.16, -3.09, 28.5], [-6.12, 2.56, 28.59], [-4.33, -1.59, 28.7], [-8.2, -4.56, 28.22], [-4.01, 1.56, 28.3], [-10.42, 2.69, 28.51]], "largest_force_eV_per_A": 0.055}, "notes_on_the_results": {"warnings": ["BaTiO₃'s bare levels, and so the dipole, are those of its partly filled plane, and may be far from a real surface's. So may the line-up, where the crystals hardly bond."]}, "run_times": ["structure search with the learned potential PET-MAD and D3 (240 atoms): 577 s on 16 vCPUs (AMD EPYC).", "r²SCAN+rVV10 potentials and edges of a bulk crystal in our DFT code, 2 runs (5 to 40 atoms): 8 to 14 s each on 16 vCPUs (AMD EPYC, Intel Xeon).", "HSE06 band edges of a bulk crystal in our DFT code (5 atoms): 6 s on 16 vCPUs (AMD EPYC).", "HSE06 band edges of a bulk crystal in our DFT code (40 atoms): 18 s on 60 vCPUs (AMD EPYC).", "r²SCAN+rVV10 relaxation of a slab in our DFT code, 5 runs (100 to 240 atoms): 89 to 1,095 s each on 16 vCPUs (AMD EPYC, Intel Xeon).", "r²SCAN+rVV10 single point of a slab in our DFT code, 5 runs (100 to 240 atoms): 48 to 294 s each on 16 vCPUs (AMD EPYC, Intel Xeon)."]}